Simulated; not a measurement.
{"material": "Pm-3m YAg(100) on P-4m2 AlGaAs₂(001) [zincblende (100)]", "family": "metals on semiconductors and insulators", "design": {"substrate": "AlGaAs2", "film": "YAg", "fit": 1}, "method": "One abrupt interface between two stoichiometric slabs in vacuum, at 0 K, with the film strained to the substrate. Indices are on the axes of each space group's standard setting. Each crystal was relaxed beforehand in r²SCAN+rVV10 in VASP. The learned potential PET-MAD ranked its faces and endings, and with D3 chose the arrangement, and but for magnetic metals and some other magnets set the film's thinning and inner displacements and each slab's far face, which DFT holds as they are. r²SCAN+rVV10 in our DFT code (PAW, 480 eV, dipole correction) relaxed up to 6 Å on each side of the interface, and the same atoms of each slab alone, for up to three pairs of endings. The values are those of the pair with the highest work of separation less the cost of its two cuts, which is the potential's less what the bare slabs gain in DFT. Band edges are those of the unstrained bulk crystals in HSE06, plus any spin–orbit shift from r²SCAN in VASP, lined up by the atoms' potentials in each slab's middle, and followed to the interface along any field there.", "check_against_measurements": {"summary": "The barriers were compared with published measurements on 249 pairs, whatever face was measured and with a pair's two barriers related by its measured gap, and were 0.45 eV off for electrons and 0.53 for holes (root mean square), with the largest misses on wide gaps. Their differences between two substrates under one metal beat predicting none, though for electrons only narrowly without the gaps of over 5 eV, but those between two metals on one substrate didn't: they were 0.44 eV off against 0.38, though 70% of those measured at 0.2 eV or more had the right sign. The works were compared with those of 62 pairs, mostly from liquid drops on ceramics or glass and then raised by 28% (the median by which the solid metals' calculated surface energies exceed their liquids' measured surface tensions), and were 0.76 J/m² too high on average, most of all on nitrides, SiC and diamond, and their differences were worse than predicting none (1.04 against 0.54 J/m²). The dipole is unchecked. Where two metals' barriers were calculated to differ by 0.65 eV or more, the measured difference was typically a third of that, so a ranking of metals is the calculation's, and may not hold in real contacts. The 25 electron barriers that were calculated at 0.6 eV or less, with 1.5 eV or more for holes, were 0.5 eV too low on average. About a fifth of the library was added after this comparison: most of its magnets, ordered alloys and semimetals, every crystal of over 24 atoms, and those with Pr, Nd or a noble gas. Eleven electron barriers with those metals, seven of them Cr's, were then 0.77 eV off, or 0.43 without Cr on BN, which was 2.2 eV too low. Three more were stopped unfinished.", "properties": {"electron barrier": {"bar": "missed, with an error in a change of substrate of 0.63 eV, against a bar of 0.40 and 1.31 for predicting no change", "least_change_taken_as_resolved": "0.65 eV"}, "hole barrier": {"bar": "missed, with an error in a change of substrate of 0.80 eV, against a bar of 0.40 and 1.71 for predicting no change", "least_change_taken_as_resolved": "0.8 eV"}}, "failed": {"a barrier's change between two metals on one substrate": "an error of 0.44 eV, against a bar of 0.40 and 0.38 for predicting no change", "work of separation": "an error in a change of 1.04 J/m², against a bar of 0.45 and 0.54 for predicting no change"}}, "warnings": ["Under this face, AlGaAs₂'s ordered cell has planes with unlike shares of Ga and Al, where a random alloy's are alike. So its bare levels and the values belong to this ordering and ending, and needn't be the alloy's.", "AlGaAs₂ is a small ordered cell, which stands for a crystal whose mixed atoms are usually disordered. Its gap and band edges may differ from a random one's by a few tenths of an eV.", "Nothing tests how far the two crystals would react in time, or whether this interface could be grown. Other faces, endings or oxygen contents can give very different values."], "caution": "Some of these results are doubtful; see the notes after them.", "substrate": {"formula": "AlGaAs2", "space_group": "P-4m2", "lattice_lengths_A": [3.996, 3.996, 5.672], "face": "(001)", "cells_in_the_ending": 2, "outer_planes_before_relaxing": "Ga, As₂ at 1.4 Å, Al₂ at 2.8 Å", "on_the_relaxed_bare_face": "each element's outermost atom lies at a depth of 0.0 Å for Ga, 0.1 Å for As and 1.6 Å for Al", "hse06_gap_eV": 1.75, "r2scan_rvv10_gap_without_spin_orbit_coupling_eV": 1.46, "spin_orbit_coupling_included": true, "bare_ionisation_energy_eV": 5.2, "bare_electron_affinity_eV": 3.45}, "film": {"formula": "YAg", "space_group": "Pm-3m", "lattice_lengths_A": [3.61, 3.61, 3.61], "face": "(100)", "cells_in_the_ending": 1, "outer_planes_before_relaxing": "Y, Ag at 1.8 Å", "on_the_relaxed_bare_face": "each element's outermost atom lies at a depth of 0.0 Å for Y and 1.7 Å for Ag", "note": "The lattice lengths are the unstrained crystal's, and the bare levels the strained film's.", "bare_work_function_eV": 3.46}, "fit": "5 cells of YAg(100) on 4 of AlGaAs₂(001), with [02-1] along [010], in 63.9 Å² and 104 atoms; the film is strained by −1.0% and −1.0% in the plane and +1.2% along its normal", "values": {"electron_barrier_eV": 0.71, "hole_barrier_eV": 1.04, "work_of_separation_J_per_m2": 2.33, "shortest_distance_across_A": 2.77, "interface_dipole_eV": -0.71}, "standard_errors": {}, "definitions": {"electron_barrier_eV": "The substrate's conduction edge less the Fermi level.", "hole_barrier_eV": "The Fermi level less the substrate's valence edge.", "work_of_separation_J_per_m2": "The energy to part the interface into two relaxed slabs, with the film still strained.", "shortest_distance_across_A": "The shortest distance between an atom of the substrate and one of the film.", "interface_dipole_eV": "How far joining raises the film's levels against the substrate's, from where a common vacuum level puts them."}, "search": ["the learned potential PET-MAD, with D3's dispersion, relaxed 32 placings of 2 pairs of endings, and has a work of separation of 2.40 J/m² for this one", "AlGaAs₂(001) is made neutral by a partly filled outer plane, and ends, before relaxing and in 2 cells of its face, in Ga, As₂ at 1.4 Å, Al₂ at 2.8 Å", "YAg ends, before relaxing and in one cell of its face, in Y, Ag at 1.8 Å", "AlGaAs₂'s indices are on its ordered cell's axes, and its (001) is the (100) face of its parent zincblende"], "other_endings": ["in the same DFT with YAg ending in Ag, Y at 1.8 Å, which ranks 0.80 J/m² behind: electron barrier 1.06 eV, hole barrier 0.69 eV, dipole −0.49 eV and work of separation 1.53 J/m², with a bare work function of 4.02 eV for YAg and Ag–Ga nearest across (its joined cell's furthest atom, of Ga, moved 1.00 Å; less sure, for a rearranged bare slab)"], "bonding": "shortest distance across 2.77 Å (Y–Ga, the film's atom first); contacts within 1.17 times their covalent radii and 0.7 Å of both atoms' shortest: Y–Ga 12.5 per nm² at 2.77–3.25 Å, Y–As 18.8 per nm² at 2.80–3.44 Å, Ag–Ga 1.6 per nm² at 2.90 Å, Y–Al 1.6 per nm² at 3.41 Å", "structure": {"cell_A": [[0.0, 7.992, 0.0], [-7.992, 0.0, 0.0], [0.0, 0.0, 48.0]], "symbols": "Ga As As Al Al As As Ga Ga As As Al Al As As Ga Ga As As Al Al As As Ga Ga As As Al Al As As Ga Ga As As Al Al As As Ga Ga As As Al Al As As Ga Ga As As Al Al As As Ga Ga As As Al Al As As Ga Ag Y Ag Y Ag Y Ag Y Ag Y Ag Y Ag Y Ag Y Ag Y Ag Y Ag Y Ag Y Ag Y Ag Y Ag Y Ag Y Ag Y Ag Y Ag Y Ag Y", "substrate_atoms": 64, "positions_from_the_learned_potential_A": [[-0.0, 7.99, 6.58], [-7.99, 5.71, 6.63], [-0.0, 2.28, 6.63], [-2.0, 5.99, 8.12], [-2.0, 1.99, 8.13], [-5.99, 3.99, 9.56], [-2.0, 3.99, 9.56], [0.0, 0.0, 10.97], [0.0, 4.0, 10.97], [0.0, 5.99, 12.4], [0.0, 2.0, 12.4], [-2.0, 5.99, 13.81], [-2.0, 2.0, 13.81], [-5.99, 4.0, 15.23], [-2.0, 4.0, 15.23], [0.0, 0.0, 16.65], [0.0, 4.0, 16.65], [0.0, 5.99, 18.07], [0.0, 2.0, 18.07], [-2.0, 5.99, 19.48], [-2.0, 2.0, 19.48], [-5.99, 4.0, 20.9], [-2.0, 4.0, 20.9], [-7.98, 0.05, 22.3], [-7.97, 3.95, 22.3], [-7.93, 6.0, 23.64], [-7.98, 2.01, 23.82], [-1.99, 5.98, 24.86], [-2.04, 2.04, 25.23], [-5.79, 4.08, 26.65], [-2.0, 4.25, 26.54], [-0.12, 2.86, 27.28], [-4.0, 4.0, 6.58], [-4.0, 1.71, 6.63], [-4.0, 6.28, 6.63], [-6.0, 2.0, 8.12], [-5.99, 5.99, 8.13], [-1.99, 7.99, 9.56], [-6.0, 7.99, 9.56], [-4.0, 4.0, 10.97], [-4.0, 0.0, 10.97], [-4.0, 2.0, 12.4], [-4.0, 5.99, 12.4], [-5.99, 2.0, 13.81], [-5.99, 5.99, 13.81], [-2.0, 0.0, 15.23], [-5.99, 0.0, 15.23], [-4.0, 4.0, 16.65], [-4.0, 0.0, 16.65], [-4.0, 2.0, 18.07], [-4.0, 5.99, 18.07], [-5.99, 2.0, 19.48], [-5.99, 5.99, 19.48], [-2.0, 0.0, 20.9], [-5.99, 0.0, 20.9], [-4.02, 3.96, 22.31], [-4.0, 0.03, 22.3], [-4.03, 1.98, 23.79], [-4.06, 6.0, 23.67], [-5.99, 1.93, 25.3], [-6.02, 6.01, 25.15], [-1.81, 7.79, 26.4], [-6.03, 7.84, 26.86], [-3.56, 1.09, 27.45], [-0.09, 2.81, 41.42], [-2.49, 3.61, 39.68], [-0.09, 2.81, 37.84], [-2.49, 3.61, 36.03], [-0.09, 2.81, 34.21], [-2.5, 3.57, 32.46], [-0.0, 3.08, 30.54], [-2.57, 3.28, 29.12], [-4.88, 4.41, 41.42], [-7.28, 5.2, 39.68], [-4.88, 4.41, 37.84], [-7.28, 5.21, 36.03], [-4.88, 4.41, 34.21], [-7.33, 5.27, 32.38], [-5.02, 4.55, 30.57], [-7.55, 5.51, 28.49], [-6.48, 7.61, 41.42], [-0.89, 0.41, 39.68], [-6.48, 7.61, 37.84], [-0.89, 0.41, 36.03], [-6.48, 7.6, 34.21], [-0.87, 0.46, 32.34], [-6.27, 7.49, 30.56], [-0.74, 0.49, 28.87], [-3.28, 1.21, 41.42], [-5.68, 2.01, 39.68], [-3.28, 1.21, 37.84], [-5.68, 2.01, 36.03], [-3.29, 1.21, 34.21], [-5.66, 2.01, 32.35], [-3.44, 0.66, 30.29], [-5.77, 2.13, 28.77], [-1.69, 6.01, 41.42], [-4.09, 6.8, 39.68], [-1.69, 6.01, 37.84], [-4.09, 6.81, 36.03], [-1.69, 6.01, 34.21], [-4.05, 6.76, 32.44], [-1.79, 6.0, 30.56], [-3.86, 6.2, 28.13]], "relaxed_positions_A": [[-0.0, 7.99, 6.58], [-7.99, 5.71, 6.63], [-0.0, 2.28, 6.63], [-2.0, 5.99, 8.12], [-2.0, 1.99, 8.13], [-5.99, 3.99, 9.56], [-2.0, 3.99, 9.56], [0.0, 0.0, 10.97], [0.0, 4.0, 10.97], [0.0, 5.99, 12.4], [0.0, 2.0, 12.4], [-2.0, 5.99, 13.81], [-2.0, 2.0, 13.81], [-5.99, 4.0, 15.23], [-2.0, 4.0, 15.23], [0.0, 0.0, 16.65], [0.0, 4.0, 16.65], [0.0, 5.99, 18.07], [0.0, 2.0, 18.07], [-2.0, 5.99, 19.48], [-2.0, 2.0, 19.48], [-5.99, 4.0, 20.9], [-2.0, 4.0, 20.9], [-7.99, 0.05, 22.31], [-7.97, 3.94, 22.32], [-7.93, 6.0, 23.64], [-7.99, 1.99, 23.83], [-1.98, 5.97, 24.9], [-2.04, 2.01, 25.24], [-5.8, 4.09, 26.67], [-2.02, 4.21, 26.55], [-0.11, 2.84, 27.3], [-4.0, 4.0, 6.58], [-4.0, 1.71, 6.63], [-4.0, 6.28, 6.63], [-6.0, 2.0, 8.12], [-5.99, 5.99, 8.13], [-1.99, 7.99, 9.56], [-6.0, 7.99, 9.56], [-4.0, 4.0, 10.97], [-4.0, 0.0, 10.97], [-4.0, 2.0, 12.4], [-4.0, 5.99, 12.4], [-5.99, 2.0, 13.81], [-5.99, 5.99, 13.81], [-2.0, 0.0, 15.23], [-5.99, 0.0, 15.23], [-4.0, 4.0, 16.65], [-4.0, 0.0, 16.65], [-4.0, 2.0, 18.07], [-4.0, 5.99, 18.07], [-5.99, 2.0, 19.48], [-5.99, 5.99, 19.48], [-2.0, 0.0, 20.9], [-5.99, 0.0, 20.9], [-4.02, 3.95, 22.32], [-4.0, 0.03, 22.31], [-4.05, 1.99, 23.81], [-4.06, 5.99, 23.67], [-6.01, 1.93, 25.36], [-6.01, 6.03, 25.17], [-1.78, 7.79, 26.44], [-6.01, 7.83, 26.9], [-3.55, 1.1, 27.47], [-0.08, 2.84, 41.52], [-2.48, 3.64, 39.78], [-0.08, 2.84, 37.94], [-2.48, 3.64, 36.14], [-0.08, 2.84, 34.31], [-2.49, 3.62, 32.53], [0.01, 3.12, 30.57], [-2.6, 3.31, 29.17], [-4.87, 4.44, 41.52], [-7.27, 5.23, 39.78], [-4.87, 4.44, 37.94], [-7.27, 5.24, 36.14], [-4.88, 4.44, 34.31], [-7.31, 5.3, 32.41], [-5.02, 4.57, 30.62], [-7.56, 5.5, 28.49], [-6.47, 7.64, 41.52], [-0.88, 0.44, 39.78], [-6.47, 7.64, 37.94], [-0.88, 0.44, 36.14], [-6.47, 7.63, 34.31], [-0.89, 0.49, 32.39], [-6.26, 7.49, 30.58], [-0.72, 0.49, 28.93], [-3.28, 1.24, 41.52], [-5.68, 2.04, 39.78], [-3.28, 1.24, 37.94], [-5.68, 2.04, 36.14], [-3.28, 1.24, 34.31], [-5.65, 2.02, 32.37], [-3.44, 0.67, 30.34], [-5.78, 2.14, 28.76], [-1.68, 6.04, 41.52], [-4.08, 6.83, 39.78], [-1.68, 6.04, 37.94], [-4.08, 6.83, 36.14], [-1.68, 6.04, 34.31], [-4.06, 6.78, 32.47], [-1.79, 6.0, 30.58], [-3.85, 6.24, 28.24]], "largest_force_eV_per_A": 0.019}, "notes_on_the_results": {"known_limit": "Against measurements of liquid metals on crystals with a gap, this method's works of separation did worse than predicting no change. They are those of ideal, clean faces, and can be many times the measured ones, above all on diamond, SiC and nitrides. ", "warnings": ["AlGaAs₂'s bare levels, and so the dipole, are those of its partly filled plane, and may be far from a real surface's. So may the line-up, where the crystals hardly bond.", "The joined cell has rearranged, moving an atom of Ga in AlGaAs₂ by 1.4 Å, and another search could end elsewhere.", "Alone, the slab of AlGaAs₂ has rearranged, moving an atom of Ga by 1.2 Å. Its bare levels are that slab's, and the work is measured against it."]}, "run_times": ["structure search with the learned potential PET-MAD and D3 (104 atoms): 215 s on 16 vCPUs (AMD EPYC).", "r²SCAN+rVV10 potentials and edges of a bulk crystal in our DFT code (4 atoms): 7 s on 16 vCPUs (Intel Xeon).", "HSE06 band edges of a bulk crystal in our DFT code (4 atoms): 9 s on 16 vCPUs (AMD EPYC).", "r²SCAN+rVV10 relaxation of a slab in our DFT code, 3 runs (64 to 104 atoms): 63 to 199 s each on 16 vCPUs (AMD EPYC).", "r²SCAN+rVV10 single point of a slab in our DFT code, 3 runs (64 to 104 atoms): 82 to 246 s each on 16 vCPUs (AMD EPYC, Intel Xeon).", "r²SCAN+rVV10 relaxation of a slab in our DFT code, 2 runs (40 atoms): 72 to 212 s each on 16 vCPUs (AMD EPYC).", "r²SCAN+rVV10 single point of a slab in our DFT code, 2 runs (40 atoms): 90 to 123 s each on 16 vCPUs (AMD EPYC)."]}